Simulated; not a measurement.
{"material": "P-4m2 CdZnTe₂(100) [zincblende (110)] on I-42m Cu₂ZnGeS₄(110)", "family": "junctions of semiconductors and insulators", "design": {"substrate": "Cu2ZnGeS4", "film": "CdZnTe2", "fit": 1}, "method": "One abrupt interface between two stoichiometric slabs in vacuum, at 0 K, with the film strained to the substrate. Indices are on the axes of each space group's standard setting. Each crystal was relaxed beforehand in r²SCAN+rVV10 in VASP. The learned potential PET-MAD ranked its faces and endings, and with D3 chose the arrangement, and but for magnetic metals and some other magnets set the film's thinning and inner displacements and each slab's far face, which DFT holds as they are. r²SCAN+rVV10 in our DFT code (PAW, 480 eV, dipole correction) relaxed up to 6 Å on each side of the interface, and the same atoms of each slab alone, for up to three pairs of endings. The values are those of the pair with the highest work of separation less the cost of its two cuts, which is the potential's less what the bare slabs gain in DFT. Band edges are those of the unstrained bulk crystals in HSE06, plus any spin–orbit shift from r²SCAN in VASP, lined up by the atoms' potentials in each slab's middle, and followed to the interface along any field there.", "check_against_measurements": {"summary": "The valence offsets were compared with published measurements on 103 pairs, whatever face was measured, and the conduction offsets on 40, many of them derived from measured gaps. They were 0.91 and 0.93 eV off (root mean square). Half of the valence offsets were within 0.38 eV, but 19 missed by over 1 eV, and the worst by 3.9 eV. Sorted afterwards, those with a face that is said to be made neutral by a partly filled plane, or with a warning of a field, did no better than predicting no change, and those with a gap of over 6 eV were about 1.2 eV off. The work and the dipole are unchecked. About a fifth of the library was added after this comparison: most of its magnets, ordered alloys and semimetals, every crystal of over 24 atoms, and those with Pr, Nd or a noble gas.", "properties": {"valence offset": {"bar": "missed, with a mean error in a change of 0.92 eV, against a bar of 0.35 and 1.76 for predicting no change", "least_change_taken_as_resolved": "0.95 eV"}, "conduction offset": {"bar": "missed, with a mean error in a change of 0.70 eV, against a bar of 0.35 and 1.42 for predicting no change", "least_change_taken_as_resolved": "0.95 eV"}}}, "known_limit": "Our DFT code often warns that a k-mesh, which is shifted off Γ, lacks the crystal's symmetry. For 107 bulk crystals with that warning, the HSE06 gaps were within 0.1 eV of VASP's. Its effect on the slabs is untested.", "warnings": ["Under this face, CdZnTe₂'s ordered cell has planes with unlike shares of Cd and Zn, where a random alloy's are alike. So its bare levels and the values belong to this ordering and ending, and needn't be the alloy's.", "CdZnTe₂ is a small ordered cell, which stands for a crystal whose mixed atoms are usually disordered. Its gap and band edges may differ from a random one's by a few tenths of an eV.", "Nothing tests how far the two crystals would react in time, or whether this interface could be grown. Other faces, endings or oxygen contents can give very different values."], "caution": "Some of these results are doubtful; see the notes after them.", "substrate": {"formula": "Cu2ZnGeS4", "space_group": "I-42m", "lattice_lengths_A": [5.262, 5.262, 10.58], "face": "(110)", "cells_in_the_ending": 1, "outer_planes_before_relaxing": "CuS, ZnGeS₂ at 1.9 Å (the cut goes through a plane of Cu₂S₂, and leaves it partly filled, with CuS)", "on_the_relaxed_bare_face": "each element's outermost atom lies at a depth of 0.0 Å for S, 0.7 Å for Cu, 1.9 Å for Ge and 2.5 Å for Zn", "hse06_gap_eV": 1.66, "r2scan_rvv10_gap_without_spin_orbit_coupling_eV": 0.8, "spin_orbit_coupling_included": true, "bare_ionisation_energy_eV": 6.16, "bare_electron_affinity_eV": 4.49}, "film": {"formula": "CdZnTe2", "space_group": "P-4m2", "lattice_lengths_A": [4.431, 4.431, 6.381], "face": "(100)", "cells_in_the_ending": 1, "outer_planes_before_relaxing": "CdTe, ZnTe at 2.2 Å", "on_the_relaxed_bare_face": "each element's outermost atom lies at a depth of 0.0 Å for Te, 0.8 Å for Cd and 2.4 Å for Zn", "note": "The lattice lengths are the unstrained crystal's, and the bare levels the strained film's.", "hse06_gap_eV": 1.53, "r2scan_rvv10_gap_without_spin_orbit_coupling_eV": 1.36, "spin_orbit_coupling_included": true, "bare_ionisation_energy_eV": 5.27, "bare_electron_affinity_eV": 3.74}, "fit": "3 cells of CdZnTe₂(100) on 2 of Cu₂ZnGeS₄(110), with [011] along [1-10], in 78.7 Å² and 156 atoms; the film is strained by −2.6% and −4.6% in the plane and +3.6% along its normal", "values": {"valence_offset_eV": 0.75, "conduction_offset_eV": 0.62, "work_of_separation_J_per_m2": 0.69, "shortest_distance_across_A": 2.47, "interface_dipole_eV": -0.13, "alignment": "staggered (type II), with the lower conduction edge in Cu₂ZnGeS₄ and the higher valence edge in CdZnTe₂"}, "standard_errors": {}, "definitions": {"valence_offset_eV": "The film's valence edge less the substrate's.", "conduction_offset_eV": "The film's conduction edge less the substrate's.", "work_of_separation_J_per_m2": "The energy to part the interface into two relaxed slabs, with the film still strained.", "shortest_distance_across_A": "The shortest distance between an atom of the substrate and one of the film.", "interface_dipole_eV": "How far joining raises the film's levels against the substrate's, from where a common vacuum level puts them."}, "search": ["the learned potential PET-MAD, with D3's dispersion, relaxed 64 placings of 2 pairs of endings, and has a work of separation of 0.71 J/m² for this one", "Cu₂ZnGeS₄ ends, before relaxing and in one cell of its face, in CuS, ZnGeS₂ at 1.9 Å (the cut goes through a plane of Cu₂S₂, and leaves it partly filled, with CuS)", "CdZnTe₂ ends, before relaxing and in one cell of its face, in CdTe, ZnTe at 2.2 Å", "CdZnTe₂'s indices are on its ordered cell's axes, and its (100) is the (110) face of its parent zincblende"], "other_endings": ["in the same DFT with CdZnTe₂ ending in ZnTe, CdTe at 2.2 Å, which ranks 0.09 J/m² behind: valence offset +0.60 eV, conduction offset +0.47 eV, dipole −0.18 eV and work of separation 0.60 J/m², with a bare ionisation energy of 5.38 eV for CdZnTe₂ and Zn–S nearest across (its joined cell's furthest atom, of Zn, moved 0.76 Å)"], "bonding": "shortest distance across 2.47 Å (Te–Cu, the film's atom first); contacts within 1.17 times their covalent radii and 0.7 Å of both atoms' shortest: Te–Cu 3.8 per nm² at 2.47–2.63 Å, Cd–S 3.8 per nm² at 2.53–2.85 Å, Cd–Cu 1.3 per nm² at 2.71 Å", "structure": {"cell_A": [[4.282, 6.087, 0.0], [-8.654, 6.087, 0.0], [0.0, 0.0, 60.48]], "symbols": "Cu S Zn Ge S S S Cu Cu S Zn Ge S S S Cu Cu S Zn Ge S S S Cu Cu S Zn Ge S S S Cu Cu S Zn Ge S S S Cu Cu S Zn Ge S S S Cu Cu S Zn Ge S S S Cu Cu S Zn Ge S S S Cu Cu S Zn Ge S S S Cu Cu S Zn Ge S S S Cu Cu S Zn Ge S S S Cu Cu S Zn Ge S S S Cu Zn Te Cd Te Zn Te Cd Te Zn Te Cd Te Zn Te Cd Te Zn Te Cd Te Zn Te Cd Te Zn Te Cd Te Zn Te Cd Te Zn Te Cd Te Zn Te Cd Te Zn Te Cd Te Zn Te Cd Te Zn Te Cd Te Zn Te Cd Te Zn Te Cd Te", "substrate_atoms": 96, "positions_from_the_learned_potential_A": [[-0.78, 3.65, 8.45], [-1.23, 5.56, 7.72], [1.93, 3.35, 10.21], [-2.18, 6.0, 9.61], [2.1, 5.49, 9.56], [-0.02, 2.22, 9.81], [-1.11, 5.36, 11.53], [1.1, 5.99, 11.52], [-1.1, 3.1, 11.64], [-5.4, 8.33, 11.7], [-2.19, 6.09, 13.48], [-6.51, 9.13, 13.48], [0.0, 2.34, 13.48], [2.08, 5.29, 13.48], [-5.41, 8.36, 15.28], [-1.09, 3.04, 15.34], [1.05, 6.09, 15.34], [-1.09, 5.31, 15.39], [-6.51, 9.13, 17.2], [-2.19, 6.09, 17.2], [2.14, 5.39, 17.2], [-0.06, 2.25, 17.2], [-1.09, 5.31, 19.0], [1.05, 6.09, 19.06], [-1.09, 3.04, 19.06], [-5.41, 8.36, 19.11], [-2.19, 6.09, 20.92], [-6.51, 9.13, 20.92], [0.0, 2.34, 20.92], [2.08, 5.29, 20.92], [-5.41, 8.36, 22.72], [-1.09, 3.04, 22.78], [1.05, 6.09, 22.78], [-1.09, 5.31, 22.83], [2.11, 3.05, 24.6], [-2.18, 6.08, 24.62], [2.13, 5.39, 24.63], [-0.09, 2.26, 24.69], [-1.11, 5.31, 26.45], [1.04, 6.08, 26.5], [-1.02, 2.98, 26.66], [-5.44, 8.38, 26.48], [-0.16, 0.26, 28.02], [-6.47, 9.08, 28.37], [0.01, 2.45, 28.62], [2.11, 5.3, 28.35], [-5.17, 8.27, 29.91], [-5.26, 6.05, 30.33], [-2.96, 9.74, 8.45], [-7.7, 5.56, 7.72], [-4.54, 3.35, 10.21], [-4.36, 12.09, 9.61], [-4.36, 5.49, 9.56], [-2.21, 8.31, 9.81], [-7.57, 5.36, 11.53], [-5.37, 5.99, 11.52], [-3.29, 9.19, 11.64], [1.07, 8.33, 11.7], [-8.65, 6.09, 13.48], [-4.33, 3.04, 13.48], [-2.18, 8.43, 13.48], [-4.39, 5.29, 13.48], [-3.23, 2.27, 15.28], [-3.28, 9.13, 15.34], [-5.42, 6.09, 15.34], [-7.55, 5.31, 15.39], [-0.05, 9.13, 17.2], [-8.65, 6.09, 17.2], [-4.32, 5.39, 17.2], [-2.25, 8.34, 17.2], [-7.55, 5.31, 19.0], [-5.42, 6.09, 19.06], [-3.28, 9.13, 19.06], [-3.23, 2.27, 19.11], [-8.65, 6.09, 20.92], [-0.05, 9.13, 20.92], [-2.18, 8.43, 20.92], [-4.39, 5.29, 20.92], [-3.23, 2.27, 22.72], [-3.28, 9.13, 22.78], [-5.42, 6.09, 22.78], [-7.55, 5.31, 22.83], [-0.04, 9.12, 24.64], [4.27, 6.09, 24.62], [-4.32, 5.38, 24.63], [-2.26, 8.34, 24.68], [-3.28, 11.38, 26.42], [-5.42, 6.12, 26.47], [-3.25, 9.04, 26.62], [-3.19, 2.26, 26.54], [-2.48, 6.39, 27.94], [-0.03, 9.11, 28.32], [-2.19, 8.54, 28.57], [-4.45, 5.28, 28.35], [0.86, 8.42, 30.23], [1.19, 6.28, 30.08], [1.06, 7.06, 51.9], [-1.06, 2.1, 52.76], [-1.08, 3.47, 50.31], [1.08, 5.24, 50.08], [1.07, 6.65, 47.88], [-1.05, 2.03, 47.88], [-1.07, 3.6, 45.58], [1.08, 5.33, 45.58], [1.07, 6.65, 43.28], [-1.05, 2.03, 43.28], [-1.07, 3.6, 40.99], [1.08, 5.33, 40.99], [1.07, 6.65, 38.69], [-1.05, 2.03, 38.69], [-1.09, 3.44, 36.27], [1.02, 5.25, 36.49], [0.97, 6.52, 34.21], [-1.14, 1.88, 33.96], [-1.47, 3.54, 31.69], [0.94, 4.93, 32.14], [-3.25, 7.06, 51.9], [-1.09, 8.18, 52.76], [-1.11, 9.55, 50.31], [-3.23, 5.24, 50.08], [-3.24, 6.65, 47.88], [-1.08, 8.12, 47.88], [-1.1, 9.68, 45.58], [-3.23, 5.33, 45.58], [-3.24, 6.65, 43.28], [-1.08, 8.12, 43.28], [-1.1, 9.68, 40.99], [-3.23, 5.33, 40.99], [-3.24, 6.65, 38.69], [-1.08, 8.12, 38.69], [-1.11, 9.75, 36.44], [-3.16, 5.3, 36.45], [-3.19, 6.7, 34.24], [-1.03, 8.2, 34.14], [-5.16, 3.78, 31.92], [-3.1, 5.79, 31.82], [-7.56, 7.06, 51.9], [-5.4, 8.18, 52.76], [-5.42, 9.55, 50.31], [-3.26, 11.33, 50.08], [-7.55, 6.65, 47.88], [-5.4, 8.12, 47.88], [-5.41, 9.68, 45.58], [-7.54, 5.33, 45.58], [-7.55, 6.65, 43.28], [-5.4, 8.12, 43.28], [-5.41, 9.68, 40.99], [-7.54, 5.33, 40.99], [-7.55, 6.65, 38.69], [-5.4, 8.12, 38.69], [-5.4, 9.73, 36.43], [-7.55, 5.39, 36.35], [-7.52, 6.62, 33.94], [-5.37, 8.1, 34.21], [-5.27, 9.72, 31.97], [-7.49, 5.46, 31.57]], "relaxed_positions_A": [[-0.78, 3.65, 8.45], [-1.23, 5.56, 7.72], [1.93, 3.35, 10.21], [-2.18, 6.0, 9.61], [2.1, 5.49, 9.56], [-0.02, 2.22, 9.81], [-1.11, 5.36, 11.53], [1.1, 5.99, 11.52], [-1.1, 3.1, 11.64], [-5.4, 8.33, 11.7], [-2.19, 6.09, 13.48], [-6.51, 9.13, 13.48], [0.0, 2.34, 13.48], [2.08, 5.29, 13.48], [-5.41, 8.36, 15.28], [-1.09, 3.04, 15.34], [1.05, 6.09, 15.34], [-1.09, 5.31, 15.39], [-6.51, 9.13, 17.2], [-2.19, 6.09, 17.2], [2.14, 5.39, 17.2], [-0.06, 2.25, 17.2], [-1.09, 5.31, 19.0], [1.05, 6.09, 19.06], [-1.09, 3.04, 19.06], [-5.41, 8.36, 19.11], [-2.19, 6.09, 20.92], [-6.51, 9.13, 20.92], [0.0, 2.34, 20.92], [2.08, 5.29, 20.92], [-5.41, 8.36, 22.72], [-1.09, 3.04, 22.78], [1.05, 6.09, 22.78], [-1.09, 5.31, 22.83], [2.11, 3.05, 24.61], [-2.18, 6.09, 24.63], [2.13, 5.39, 24.64], [-0.09, 2.26, 24.68], [-1.1, 5.31, 26.47], [1.04, 6.08, 26.51], [-1.02, 3.0, 26.65], [-5.44, 8.38, 26.49], [-0.1, 0.2, 28.18], [-6.46, 9.08, 28.38], [0.02, 2.44, 28.59], [2.12, 5.29, 28.36], [-5.15, 8.26, 29.91], [-5.28, 6.03, 30.34], [-2.96, 9.74, 8.45], [-7.7, 5.56, 7.72], [-4.54, 3.35, 10.21], [-4.36, 12.09, 9.61], [-4.36, 5.49, 9.56], [-2.21, 8.31, 9.81], [-7.57, 5.36, 11.53], [-5.37, 5.99, 11.52], [-3.29, 9.19, 11.64], [1.07, 8.33, 11.7], [-8.65, 6.09, 13.48], [-4.33, 3.04, 13.48], [-2.18, 8.43, 13.48], [-4.39, 5.29, 13.48], [-3.23, 2.27, 15.28], [-3.28, 9.13, 15.34], [-5.42, 6.09, 15.34], [-7.55, 5.31, 15.39], [-0.05, 9.13, 17.2], [-8.65, 6.09, 17.2], [-4.32, 5.39, 17.2], [-2.25, 8.34, 17.2], [-7.55, 5.31, 19.0], [-5.42, 6.09, 19.06], [-3.28, 9.13, 19.06], [-3.23, 2.27, 19.11], [-8.65, 6.09, 20.92], [-0.05, 9.13, 20.92], [-2.18, 8.43, 20.92], [-4.39, 5.29, 20.92], [-3.23, 2.27, 22.72], [-3.28, 9.13, 22.78], [-5.42, 6.09, 22.78], [-7.55, 5.31, 22.83], [-0.04, 9.12, 24.64], [4.28, 6.09, 24.64], [-4.32, 5.38, 24.63], [-2.26, 8.34, 24.67], [-3.28, 11.39, 26.46], [-5.43, 6.11, 26.48], [-3.26, 9.08, 26.6], [-3.18, 2.26, 26.53], [-2.47, 6.36, 28.0], [-0.03, 9.1, 28.31], [-2.19, 8.53, 28.53], [-4.45, 5.27, 28.35], [0.85, 8.41, 30.24], [1.24, 6.27, 30.11], [1.05, 7.06, 51.9], [-1.07, 2.1, 52.76], [-1.08, 3.47, 50.32], [1.07, 5.24, 50.08], [1.06, 6.66, 47.88], [-1.06, 2.03, 47.88], [-1.08, 3.6, 45.58], [1.07, 5.34, 45.58], [1.06, 6.66, 43.29], [-1.06, 2.03, 43.29], [-1.08, 3.6, 40.99], [1.07, 5.34, 40.99], [1.06, 6.66, 38.69], [-1.06, 2.03, 38.69], [-1.09, 3.44, 36.28], [1.01, 5.26, 36.48], [0.95, 6.53, 34.2], [-1.15, 1.88, 33.96], [-1.49, 3.52, 31.7], [0.92, 4.92, 32.15], [-3.26, 7.06, 51.9], [-1.1, 8.19, 52.76], [-1.11, 9.56, 50.32], [-3.24, 5.24, 50.08], [-3.25, 6.66, 47.88], [-1.09, 8.12, 47.88], [-1.11, 9.69, 45.58], [-3.24, 5.34, 45.58], [-3.25, 6.66, 43.29], [-1.09, 8.12, 43.29], [-1.11, 9.69, 40.99], [-3.24, 5.34, 40.99], [-3.25, 6.66, 38.69], [-1.09, 8.12, 38.69], [-1.12, 9.77, 36.45], [-3.16, 5.31, 36.44], [-3.18, 6.7, 34.22], [-1.04, 8.24, 34.12], [-5.18, 3.83, 31.91], [-3.09, 5.82, 31.78], [-7.57, 7.06, 51.9], [-5.41, 8.19, 52.76], [-5.43, 9.56, 50.32], [-3.27, 11.33, 50.08], [-7.56, 6.66, 47.88], [-5.41, 8.12, 47.88], [-5.42, 9.69, 45.58], [-7.55, 5.34, 45.58], [-7.56, 6.66, 43.29], [-5.41, 8.12, 43.29], [-5.42, 9.69, 40.99], [-7.55, 5.34, 40.99], [-7.56, 6.66, 38.69], [-5.41, 8.12, 38.69], [-5.41, 9.73, 36.43], [-7.57, 5.41, 36.32], [-7.53, 6.62, 33.89], [-5.38, 8.09, 34.2], [-5.28, 9.71, 31.98], [-7.55, 5.5, 31.47]], "largest_force_eV_per_A": 0.019}, "notes_on_the_results": {"warnings": ["Cu₂ZnGeS₄'s bare levels, and so the dipole, are those of its partly filled plane, and may be far from a real surface's. So may the line-up, where the crystals hardly bond."]}, "run_times": ["structure search with the learned potential PET-MAD and D3 (156 atoms): 309 s on 16 vCPUs (Intel Xeon).", "r²SCAN+rVV10 potentials and edges of a bulk crystal in our DFT code, 2 runs (4 to 8 atoms): 5 to 7 s each on 16 vCPUs (AMD EPYC).", "HSE06 band edges of a bulk crystal in our DFT code, 2 runs (4 to 8 atoms): 8 to 18 s each on 16 vCPUs (AMD EPYC).", "r²SCAN+rVV10 relaxation of a slab in our DFT code, 5 runs (60 to 156 atoms): 35 to 507 s each on 16 vCPUs (Intel Xeon).", "r²SCAN+rVV10 single point of a slab in our DFT code, 5 runs (60 to 156 atoms): 57 to 417 s each on 16 vCPUs (AMD EPYC, Intel Xeon)."]}